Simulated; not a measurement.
{"series": "Adsorption of compounds of S on hydroxylated anatase TiO₂(001), with 4.7 terminal OH per nm²", "what_changes": "the ligands", "about": "These values are gathered from the members' own records, and the series may have further members that aren't given here. A pair of members is compared in the methods that have both. The methods disagree on it if two put it in opposite orders, each by more than any stated margin, and it's otherwise too close to tell if one is within that margin. Signs are counted likewise. A percentage is null where the mean size is within the margin. Agreement between methods doesn't show that they're right.", "quantities": [{"quantity": "adsorption energy, in eV", "methods_and_checks": ["Plane-wave PAW DFT, with one adsorbate in a periodic slab's cell. A learned potential proposed the poses, r²SCAN+rVV10 relaxed the best, and the other functionals took its lowest structure, which they relaxed again on metals and left as it was elsewhere, so another form may be lower in them. Each value is for the lowest structure found in which the adsorbate stays whole, counted from the clean slab and the free adsorbate, and is negative for binding. A member that reacted in every start, or in effect in its lowest structure, is missing. Reactions weren't searched for and no barrier was calculated, so a member with no remark on a lower product may be only metastable too. Members can also differ in their cell, as each one's coverage shows, and unlike surfaces in their slab's thickness and in how fully they're ended."], "members": [{"member": "SOCl2", "note": "0.8 per nm²; hydrogen-bonded; its class is unchecked against measurements", "r²SCAN+rVV10": -0.57, "rev-vdW-DF2": -0.45, "RPBE-D3": -0.45, "HSE06-D3": -0.67, "ωB97M-V": -0.62}, {"member": "SF4", "note": "0.8 per nm²; hydrogen-bonded; the search also met a lower product of a reaction, at -2.54 eV in r²SCAN+rVV10; its class is unchecked against measurements", "r²SCAN+rVV10": -0.56, "rev-vdW-DF2": -0.53, "RPBE-D3": -0.45, "HSE06-D3": -0.52, "ωB97M-V": -0.48}, {"member": "SF6", "note": "0.8 per nm²; no bond to the surface; its class is unchecked against measurements", "r²SCAN+rVV10": -0.32, "rev-vdW-DF2": -0.21, "RPBE-D3": -0.25, "HSE06-D3": -0.31, "ωB97M-V": -0.31}], "agreement": {"margin": 0.05, "all methods": {"on_each_member's_sign": {"agree": 3, "disagree": 0}, "on_each_pair's_order": {"agree": 2, "disagree": 1}}, "rev-vdW-DF2 against r²SCAN+rVV10": {"on_each_member's_sign": {"agree": 3, "disagree": 0}, "on_each_pair's_order": {"agree": 2, "disagree": 0, "too_close_to_tell": 1}, "mean_difference": 0.0867, "mean_absolute_difference_as_percent_of_the_mean_size": 17.9, "mean_absolute_difference_in_changes_between_members_as_percent_of_their_mean_size": 36.0}, "RPBE-D3 against r²SCAN+rVV10": {"on_each_member's_sign": {"agree": 3, "disagree": 0}, "on_each_pair's_order": {"agree": 2, "disagree": 0, "too_close_to_tell": 1}, "mean_difference": 0.1, "mean_absolute_difference_as_percent_of_the_mean_size": 20.7, "mean_absolute_difference_in_changes_between_members_as_percent_of_their_mean_size": 20.0}, "HSE06-D3 against r²SCAN+rVV10": {"on_each_member's_sign": {"agree": 3, "disagree": 0}, "on_each_pair's_order": {"agree": 2, "disagree": 0, "too_close_to_tell": 1}, "mean_difference": -0.0167, "mean_absolute_difference_as_percent_of_the_mean_size": 10.3, "mean_absolute_difference_in_changes_between_members_as_percent_of_their_mean_size": 56.0}, "ωB97M-V against r²SCAN+rVV10": {"on_each_member's_sign": {"agree": 3, "disagree": 0}, "on_each_pair's_order": {"agree": 2, "disagree": 0, "too_close_to_tell": 1}, "mean_difference": 0.0133, "mean_absolute_difference_as_percent_of_the_mean_size": 9.7, "mean_absolute_difference_in_changes_between_members_as_percent_of_their_mean_size": 52.0}}}]}